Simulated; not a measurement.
{"formula": "Y2MnNi9", "space_group": "P4/mmm", "property": "magnetic ground state among collinear orders", "method": {"name": "r²SCAN", "program": "dft", "known_error": "On metals of V to Ni other than oxides and halides in our tests, it told rightly whether a magnet has a net moment or is an antiferromagnet in 82 of 96, made strong magnets' net moments 14% too large on average, and gave moments to 13 of 22 that have no magnetic order. Its competing phases and elements may have used any of our builds. Put on one zero, their energies agreed within 0.13 meV per atom in nine of ten, but about one magnetic run in fifty ended in another state."}, "notes": ["The moments are spins alone, and a site's is that within a sphere whose radius is about 0.4 of its atom's shortest bond.", "A label such as Ni1 counts that element's sites, in the structure's order.", "Moments that are too large can reverse the polarisation's sign, as they do in iron.", "In our tests r²SCAN made most magnetic metals' net moments too large, a few by over half. A weak moment can be several times too large, and even a large one may not be real."], "caution": "Some of these results are doubtful; see the notes after them.", "structure": {"cell": {"a": 3.764, "c": 11.097}, "sites": [["Y", "2g", 0, 0, 0.325], ["Mn", "1a", 0, 0, 0], ["Ni", "1c", 0.5, 0.5, 0], ["Ni", "2e", 0, 0.5, 0.5], ["Ni", "2h", 0.5, 0.5, 0.3262], ["Ni", "4i", 0, 0.5, 0.1463]], "relaxed_in": "r²SCAN", "starting_structure": "a guess, made by putting other elements into a known structure and scaling its cell"}, "values": {"magnetic_order": "ferromagnetic", "kind_of_order_is_decided_in_this_method": false, "net_moment_μB_per_formula_unit": 6.71, "magnetisation_T": 0.5, "site_moments_μB": {"Y": -0.07, "Mn": 3.65, "Ni1": 0.7, "Ni2": 0.18, "Ni3": 0.17, "Ni4": 0.59}, "spin_polarisation_at_fermi_level_percent": -60, "list_of_orders": [{"order": "parallel spins", "energy_meV_per_magnetic_atom": 0}, {"order": "spins opposed in none of the Mn–Mn pairs at 3.76 Å and half at 11.10 Å", "energy_meV_per_magnetic_atom": 2.0}, {"order": "spins opposed in none of the Mn–Mn pairs at 3.76 Å and all at 11.10 Å", "energy_meV_per_magnetic_atom": 3.4}, {"order": "spins opposed in half of the Mn–Mn pairs at 3.76 Å and none at 11.10 Å", "energy_meV_per_magnetic_atom": 36}, {"order": "spins opposed in all of the Mn–Mn pairs at 3.76 Å and all at 11.10 Å", "energy_meV_per_magnetic_atom": 50}]}, "ground_state": {"method": "r²SCAN", "program": "dft", "energy_above_hull_meV_per_atom": 181}, "notes_on_the_results": {"notes": ["By their coarse meshes of k-points, the list's energies can be several meV off.", "The polarisation is averaged over about 0.1 eV, and is negative since it favours the minority spin.", "The magnetic order is undecided, since the lowest states are too close to rank with confidence. One of them has opposed spins and no net moment, and the values are for another.", "This is the lowest state found from eight collinear starts. The list's distances and energies, per magnetic atom, are from rougher runs with fewer k-points, on the structure relaxed from parallel spins. With the two compared states relaxed and with the full k-points, the best other state of short period (spins opposed in none of the pairs at 3.76 Å and all at 11.10 Å) lies 2.6 meV per magnetic atom higher. An order that turns over less often, as with two layers up and two down, or unevenly, as with one spin in four, lies closer to parallel spins, at +1.4 meV per magnetic atom with the full k-points, but isn't counted as the best other state. The list leaves out further states, from +37 up. The atoms that count as magnetic here are all of the Mn and 5/9 of the Ni."]}}